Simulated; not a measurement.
{"property": "segregation of a dopant, solute or vacancy to a planar fault", "host": "Ru", "host_structure": "hcp", "fault": "top of the slip by 1/3[1 -1 0 0] on (0 0 0 1)", "guest": "Ag on a site of Ru", "series": ["Guests on sites of Ru at the top of the slip by 1/3[1 -1 0 0] on (0 0 0 1) in hcp Ru"], "definition": "A segregation energy is that of the cell with the guest at a site, less that with it at the reference, 9.7 Å from the fault's middle. A negative one means that the fault binds the guest. The crystal has slipped by 0.56 of the vector, where its energy is highest, so a negative one lowers the barrier to slip.", "method": "r²SCAN, with plane waves and PAW, in a fixed periodic cell of 120 sites, in which the faults lie 21 Å apart and the guest 9.4 Å from its images. The learned potential PET-MAD, which knows no charge, relaxed 15 starts, with the guest or its neighbours pushed off each site. r²SCAN relaxed every atom, from each ideal site, keeping each start's symmetry, with each atomic plane's centre held sideways. The plane waves faded out smoothly about a cutoff of 450 eV, with Gaussian smearing of 0.2 eV, and energies are taken to zero width. It was relaxed on 4×4×1 k-points, and its energy is on 7×7×2. The DFT code's search for lower electronic states ran on each final structure, on the coarser mesh, and included magnetic ones. PBEsol and RPBE repeated the main sites as single points on r²SCAN's structures, at 360 and 360 eV. The structures were scaled by 0.996 for PBEsol and 1.011 for RPBE, which brings the pure host to that functional's own volume. There is no spin–orbit coupling, and no vibration or temperature. Neighbours are listed out to 3.22 Å, or to 1.22 times the nearest one's distance if that is more.", "known_errors": "These segregation energies haven't been checked against measurements. Wider or longer cells, or denser k-meshes, moved the energies of ten substitutional solutes in nonmagnetic elemental metals by 0.005 eV (5%) on average, and at most by 0.02. Larger cells weren't tried in compounds. A search with three times the starts and no symmetry changed one of 13 cases drawn at random, none of them an interstitial, by over 0.01 eV. That was Ni in TiN, by 0.06, which can leave its site in several directions. A metal's expansion is an estimate, corrected by the finer mesh's stress and a guessed stiffness, and can differ by 0.05 Å from its relaxed structure's.", "doubts": ["Some of these results are doubtful; see the notes after them."], "segregation_energy_on_the_site_nearest_the_fault's_middle_eV": {"r2SCAN": -0.744, "PBEsol": -0.705, "RPBE": -0.697}, "agreement": "The methods agree on the sign. They span 0.047, or 7% of their mean size.", "sites": [{"height_ang": -1.15, "segregation_energy_eV": {"r2SCAN": -0.744, "PBEsol": -0.705, "RPBE": -0.697}, "r2SCAN": {"without_the_guest": {"neighbours_ang": "3 Ru at 2.618, 2 Ru at 2.673, 6 Ru at 2.704, 1 Ru at 3.219", "bader_charge_e": -0.02}, "neighbours_ang": "2 Ru at 2.680, 2 Ru at 2.718, 1 Ru at 2.743, 2 Ru at 2.766, 2 Ru at 2.778, 2 Ru at 2.791, 1 Ru at 3.155, 1 Ru at 3.265", "move_off_the_site_ang": 0.08, "bader_charge_e": -0.12, "segregation_on_the_coarser_mesh_eV": -0.701}}, {"height_ang": -3.25, "segregation_energy_eV": {"r2SCAN": 0.104, "PBEsol": 0.111, "RPBE": 0.098}, "r2SCAN": {"without_the_guest": {"neighbours_ang": "3 Ru at 2.618, 3 Ru at 2.633, 6 Ru at 2.704", "bader_charge_e": 0.02}, "neighbours_ang": "3 Ru at 2.709, 2 Ru at 2.716, 1 Ru at 2.723, 4 Ru at 2.729, 2 Ru at 2.742", "move_off_the_site_ang": 0.03, "bader_charge_e": -0.11, "segregation_on_the_coarser_mesh_eV": 0.125}}, {"height_ang": -5.37, "segregation_energy_eV": {"r2SCAN": 0.008}, "r2SCAN": {"without_the_guest": {"neighbours_ang": "3 Ru at 2.633, 3 Ru at 2.654, 6 Ru at 2.704", "bader_charge_e": 0.0}, "neighbours_ang": "6 Ru at 2.700, 4 Ru at 2.743, 2 Ru at 2.747", "move_off_the_site_ang": 0.02, "bader_charge_e": -0.12, "segregation_on_the_coarser_mesh_eV": 0.047}}, {"height_ang": -7.52, "segregation_energy_eV": {"r2SCAN": -0.123}, "r2SCAN": {"without_the_guest": {"neighbours_ang": "3 Ru at 2.643, 3 Ru at 2.654, 6 Ru at 2.704", "bader_charge_e": -0.01}, "neighbours_ang": "6 Ru at 2.706, 6 Ru at 2.747", "move_off_the_site_ang": 0.01, "bader_charge_e": -0.12, "segregation_on_the_coarser_mesh_eV": -0.118}}, {"height_ang": 9.65, "role": "the reference", "stands_at_eV": 0.0, "r2SCAN": {"without_the_guest": {"neighbours_ang": "3 Ru at 2.636, 3 Ru at 2.643, 6 Ru at 2.704", "bader_charge_e": 0.0}, "neighbours_ang": "6 Ru at 2.702, 6 Ru at 2.741", "move_off_the_site_ang": 0.01, "bader_charge_e": -0.12}}], "change_in_the_fault's_energy_for_each_percent_of_those_sites_mJ_per_m2": {"about": "It's an estimate for dilute guests spread at random, with no segregation. One part sums the energies on the 6 atomic planes of Ru nearest the fault, and is uncertain by about 18.7, from the reference alone. The other is from the fault's own stress, as each per cent changes the lattice by +0.072%, taken as alike along all axes.", "r2SCAN": -31.3, "its_parts": {"from_the_sites": -32.0, "from_the_lattice": 0.7}}, "relaxation_volume_at_the_reference_from_the_cell's_pressure_r2SCAN_ang3": 2.9, "clean_fault_r2SCAN": {"energy_mJ_per_m2": 1026, "expansion_along_the_normal_ang": 0.11, "volume_for_each_site_ang3": 13.57}, "perfect_crystal_r2SCAN": {"space_group": "P6_3/mmc (194)", "unstrained_cell_to_which_the_indices_refer": {"a_ang": 2.704, "b_ang": 2.704, "c_ang": 4.263, "alpha": 90.0, "beta": 90.0, "gamma": 120.0}, "bulk_modulus_at_fixed_shape_and_sites_GPa": 338}, "structures_r2SCAN": {"about": "The atoms are those nearest the guest, in Å from it, with z along the fault's normal.", "cell_ang": [[8.113, -4.684, 0.0], [0.0, 9.368, 0.0], [0.0, 0.874, 21.427]], "at_a_height_of_-1.15_ang": ["Ag 0.000 0.000 0.000", "Ru -1.397 0.111 2.284", "Ru 1.397 0.111 2.284", "Ru -1.362 -0.780 -2.219", "Ru 1.362 -0.780 -2.219", "Ru 0.000 1.592 -2.233", "Ru -1.385 -2.393 -0.063", "Ru 1.385 -2.393 -0.063", "Ru 2.776 -0.004 -0.083", "Ru -2.776 -0.004 -0.083", "Ru 1.384 2.422 -0.059", "Ru -1.384 2.422 -0.059", "Ru 0.000 -2.237 2.225", "Ru 0.000 2.409 2.204", "Ru 2.686 1.561 -2.174", "Ru -2.686 1.561 -2.174", "Ru 0.000 -3.103 -2.194", "Ru -2.702 -2.229 2.231", "Ru 2.702 -2.229 2.231", "Ru 2.709 2.429 2.227", "Ru -2.709 2.429 2.227", "Ru 0.000 0.010 -4.305", "Ru 0.000 0.884 4.334", "Ru 0.000 -4.669 -0.113", "Ru -2.708 -3.115 -2.204", "Ru 2.708 -3.115 -2.204", "Ru -4.055 2.345 -0.085", "Ru -1.354 3.914 -2.203", "Ru -1.353 -1.464 4.340", "Ru 1.353 -1.464 4.340"], "at_the_reference": ["Ag 0.000 0.000 0.000", "Ru 0.000 -1.586 -2.187", "Ru 0.000 -1.580 2.191", "Ru 1.373 0.792 -2.188", "Ru -1.373 0.792 -2.188", "Ru 1.369 0.791 2.192", "Ru -1.369 0.791 2.192", "Ru -1.368 -2.374 0.010", "Ru 1.368 -2.374 0.010", "Ru 1.372 2.373 0.007", "Ru 2.741 0.003 0.008", "Ru -2.741 0.003 0.008", "Ru -1.372 2.373 0.007", "Ru -2.699 -1.557 -2.120", "Ru 2.699 -1.557 -2.120", "Ru 0.000 3.118 -2.121", "Ru -2.698 -1.557 2.128", "Ru 2.698 -1.557 2.128", "Ru 0.000 3.115 2.128", "Ru 0.000 0.000 4.265", "Ru 0.000 -0.001 -4.270", "Ru -2.708 3.125 -2.131", "Ru -1.352 -3.907 -2.132", "Ru 1.352 -3.907 -2.132", "Ru 2.708 3.127 2.140", "Ru -2.708 3.127 2.140", "Ru 1.353 -3.909 2.140", "Ru 4.056 2.342 0.009", "Ru 0.000 -4.683 0.009", "Ru -4.056 2.342 0.009"]}, "notes_on_the_results": {"doubts": ["The two farthest sites differ by 0.123 eV, or 17% of the largest energy near the fault, so the reference is that uncertain."]}, "run_times": ["r²SCAN relaxation of the perfect crystal, in the DFT code (2 atoms): 19 s on 8 vCPUs (AMD EPYC).", "r²SCAN single points of the perfect crystal, in the DFT code (10 atoms): 38 s on 8 vCPUs (AMD EPYC).", "r²SCAN relaxations and single points along a slip, in the DFT code, 2 runs (10 atoms): 110 to 1,107 s each on 16 vCPUs (AMD EPYC).", "a search of a guest's sites and forms on the learned potential PET-MAD (120 atoms): 75 s on 16 vCPUs (AMD EPYC).", "r²SCAN runs of the wide cell without a guest, in the DFT code, 2 runs (120 atoms): 135 to 1,197 s each on 16 vCPUs (AMD EPYC).", "r²SCAN relaxation and single point of a guest at one site, in the DFT code, 5 runs (120 atoms): 2,036 to 4,038 s each on 16 vCPUs (AMD EPYC).", "PBEsol search for the perfect crystal's volume, in the DFT code (2 atoms): 7 s on 8 vCPUs (AMD EPYC).", "PBEsol single points on r²SCAN's structures, in the DFT code, 3 runs (120 atoms): 878 to 1,030 s each on 16 vCPUs (AMD EPYC).", "RPBE search for the perfect crystal's volume, in the DFT code (2 atoms): 9 s on 8 vCPUs (AMD EPYC).", "RPBE single points on r²SCAN's structures, in the DFT code, 3 runs (120 atoms): 696 to 1,080 s each on 16 vCPUs (AMD EPYC)."]}